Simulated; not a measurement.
{"formula": "Sc7As3", "space_group": "P6_3mc", "property": "a calculation that gave no result", "of": {"calculation": "magnetocrystalline anisotropy", "settings": {"functional": "r2SCAN", "self-consistent": false}}, "method": {"name": "magnetocrystalline anisotropy, for the crystal as relaxed in r²SCAN", "program": "dft"}, "caution": "The crystal's structure or ground state is in some doubt; see the notes after the results.", "structure": {"cell": {"a": 9.162, "c": 5.772}, "sites": [["Sc", "2b", "1/3", "2/3", 0], ["Sc", "6c", 0.1242, 0.8758, 0.161], ["Sc", "6c", 0.4665, 0.5335, 0.4151], ["As", "6c", 0.1923, 0.8077, 0.7116]], "relaxed_in": "r²SCAN", "starting_structure": "a guess, made by putting other elements into another crystal's structure, and relaxing or resizing it with learned potentials"}, "ground_state": {"method": "r²SCAN", "program": "dft", "energy_above_hull_meV_per_atom": 0, "magnetic_order": "ferromagnetic", "kind_of_order_is_decided_in_this_method": false}, "notes_on_the_results": {"notes": ["The anisotropy is not settled, since the spins' response to spin–orbit coupling could not be solved.", "The remaining notes are on the crystal's structure and ground state.", "The magnetic order is undecided, since the lowest states are too close to rank with confidence. DFT often gives a metal weak moments that the real one lacks, so this one's may not be real."]}, "run_times": {"this_calculation": ["r²SCAN single point with force-theorem magnetic anisotropy, stopped by an error (20 atoms, 112 k-points, spin-polarised): 2.1 min on 16 vCPUs (AMD EPYC)."]}}